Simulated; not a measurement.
{"formula": "EuAtBr", "space_group": "Pnma", "property": "orbital make-up of the electronic states", "method": {"name": "r²SCAN+rVV10, with Löwdin's projections of the states", "program": "our DFT code", "known_error": "In our tests on 61 crystals, our DFT code and VASP agreed within 0.05 eV on a centre and 1 point on a share nine times in ten, but another choice of orbitals often changes a share by 10 to 60% of itself, and typically moves a centre by 0.1 eV, or by 0.3 for an early metal's d and 0.7 for a metal's p."}, "notes": ["Our DFT code projects the states on free atoms' orbitals, made orthogonal by Löwdin's method, and our own script averages over energy, so counts and shares are approximate.", "A shell's centre is the mean energy of the middle 80% of its filled states, over all its element's atoms, and its marks are the means around their 10% and 90% points. Its count includes its share of the bonds, so a formally empty shell has one too.", "Energies are from the valence-band top, and states are counted down to −12 eV, or −17 for Eu 5d, At 6p and Br 4p. A shell may have gaps between its marks, so its centre is a mean and needn't be a level. Weight in a distant band can pull a mark far out, and the centre too.", "The shares of the highest filled and the lowest empty state are means over any states that are degenerate with them. Those within 0.3 eV can differ, since a flatter band nearby can outweigh that state.", "The rest of the states lies in shells that aren't named, such as most elements' outer s, or in no orbital, as between the atoms. Most metals' empty p shells aren't projected on, so their neighbours' counts and shares take in part of that weight.", "The d shell of Eu is wide enough to take in part of the neighbours' states, so its weight in the filled states can be too high.", "These states are calculated without spin–orbit coupling, which would split At 6p, Br 4p and Eu 4f, and could mix or swap the make-up of the band edges.", "The remaining notes are on the crystal's structure and ground state.", "Rough estimates, from structures that learned potentials relaxed, put some other structures of this formula higher, and DFT didn't calculate them.", "Nearly all the compounds of At from which the hull is built are copies of like elements' compounds, so a missing competing phase is likelier than usual.", "r²SCAN can make the volume of a compound of divalent Eu 5% too small. Spin–orbit coupling, left out unless a result names it, is strong in At. In our r²SCAN tests it raised four astatides' formation energies by 0.2 eV per At atom, lowered KAtF₄'s by as much, and narrowed the astatides' gaps by up to 0.9 eV.", "r²SCAN puts europium's filled 4f states too high, so the real gap may be much wider than r²SCAN's.", "The ground state's two gaps alone don't show whether spin–orbit coupling has inverted the bands.", "With spin–orbit coupling a gap in r²SCAN+rVV10 is usually too narrow, unless the bands are inverted, so it needn't be nearer the real one than the gap without.", "r²SCAN+rVV10 can choose the wrong magnetic order, or give one to a crystal that really has none."], "structure": {"cell": {"a": 8.484, "b": 4.818, "c": 9.801}, "sites": [["Eu", "4c", 0.22, 0.25, 0.1274], ["At", "4c", 0.4736, 0.25, 0.8331], ["Br", "4c", 0.3555, 0.25, 0.4357]], "relaxed_in": "r²SCAN+rVV10", "starting_structure": "a guess, made by putting other elements into another crystal's structure, with its cell estimated from like compounds, by learned potentials and a fit to DFT's volumes"}, "values": {"filled_shells": {"Eu 5d": {"electrons_per_atom": 1.2, "centre_eV": null, "lower_mark_eV": null, "upper_mark_eV": -2.7}, "Eu 4f": {"electrons_per_atom": 7.0, "centre_eV": -0.08, "lower_mark_eV": -0.1, "upper_mark_eV": 0.0}, "At 6p": {"electrons_per_atom": 5.2, "centre_eV": -3.37, "lower_mark_eV": -5.1, "upper_mark_eV": -2.4}, "Br 4p": {"electrons_per_atom": 5.4, "centre_eV": -4.52, "lower_mark_eV": -5.5, "upper_mark_eV": -2.9}}, "shares_within_0.3_eV_of_the_valence_band_top_percent": {"Eu 4f": 99}, "shares_within_0.3_eV_of_the_conduction_band_bottom_percent": {"Eu 5d": 77, "Eu 4f": 2, "At 6p": 1, "Br 4p": 1, "the rest": 18}, "shares_of_the_highest_filled_state_percent": {"Eu 4f": 96, "At 6p": 1, "Br 4p": 1, "Eu 5d": 1}, "shares_of_the_lowest_empty_state_percent": {"Eu 5d": 75, "Eu 4f": 3, "At 6p": 1, "the rest": 21}, "other_spins_edge_below_the_valence_band_top_eV": 2.05, "other_spins_edge_above_the_conduction_band_bottom_eV": 0.45, "top_and_bottom_have_opposite_spins": false}, "ground_state": {"method": "r²SCAN+rVV10", "program": "our DFT code", "energy_above_hull_meV_per_atom": 0, "magnetic_order": "ferromagnetic"}, "notes_on_the_results": {"notes": ["Part of Eu 5d lies far down, among the s bands, which pull its lower mark down to −16.1 eV, and can pull its centre too, which comes out at −5.76 eV, so neither is given as a value."]}, "run_times": {"this_property": ["Our DFT code, r²SCAN+rVV10 single point with density of states (12 atoms, 45 k-points, 504-point k-mesh for the density of states, spin-polarised): 99 s on 16 vCPUs (Intel Xeon)."]}}